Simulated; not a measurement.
{"property": "segregation of a dopant, solute or vacancy to a planar fault", "host": "Ru", "host_structure": "hcp", "fault": "top of the slip by 1/3[-1 2 -1 0] on (1 0 -1 0)", "guest": "Zn on a site of Ru", "series": ["Guests on sites of Ru at the top of the slip by 1/3[-1 2 -1 0] on (1 0 -1 0) in hcp Ru"], "definition": "A segregation energy is that of the cell with the guest at a site, less that with it at the reference, 10.2 Å from the fault's middle. A negative one means that the fault binds the guest. The crystal has slipped by 0.40 of the vector, where its energy is highest, so a negative one lowers the barrier to slip.", "method": "r²SCAN, with plane waves and PAW, in a fixed periodic cell of 144 sites, in which the faults lie 21 Å apart and the guest 10.1 Å from its images. The learned potential PET-MAD, which knows no charge, relaxed 15 starts, with the guest or its neighbours pushed off each site. r²SCAN relaxed every atom, from each ideal site, keeping each start's symmetry, with each atomic plane's centre held sideways. The plane waves faded out smoothly about a cutoff of 450 eV, with Gaussian smearing of 0.2 eV, and energies are taken to zero width. It was relaxed on 4×4×1 k-points, and its energy is on 6×6×2. The DFT code's search for lower electronic states ran on each final structure, on the coarser mesh, and included magnetic ones. PBEsol and RPBE repeated the main sites as single points on r²SCAN's structures, at 360 and 360 eV. The structures were scaled by 0.996 for PBEsol and 1.011 for RPBE, which brings the pure host to that functional's own volume. There is no spin–orbit coupling, and no vibration or temperature. Neighbours are listed out to 3.22 Å, or to 1.22 times the nearest one's distance if that is more.", "known_errors": "These segregation energies haven't been checked against measurements. Wider or longer cells, or denser k-meshes, moved the energies of ten substitutional solutes in nonmagnetic elemental metals by 0.005 eV (5%) on average, and at most by 0.02. Larger cells weren't tried in compounds. A search with three times the starts and no symmetry changed one of 13 cases drawn at random, none of them an interstitial, by over 0.01 eV. That was Ni in TiN, by 0.06, which can leave its site in several directions. A metal's expansion is an estimate, corrected by the finer mesh's stress and a guessed stiffness, and can differ by 0.05 Å from its relaxed structure's.", "segregation_energy_on_the_site_nearest_the_fault's_middle_eV": {"r2SCAN": -0.374, "PBEsol": -0.377, "RPBE": -0.369}, "agreement": "The methods agree on the sign. They span 0.008, or 2% of their mean size.", "lowest_site_near_the_fault": {"height_ang": -1.73, "segregation_energy_eV": {"r2SCAN": -0.535, "PBEsol": -0.544, "RPBE": -0.501}}, "sites": [{"height_ang": -0.83, "segregation_energy_eV": {"r2SCAN": -0.374, "PBEsol": -0.377, "RPBE": -0.369}, "r2SCAN": {"without_the_guest": {"neighbours_ang": "1 Ru at 2.570, 4 Ru at 2.678, 2 Ru at 2.704, 2 Ru at 2.724, 2 Ru at 2.911, 2 Ru at 3.152", "bader_charge_e": 0.0}, "neighbours_ang": "1 Ru at 2.557, 2 Ru at 2.690, 2 Ru at 2.702, 1 Ru at 2.712, 1 Ru at 2.723, 1 Ru at 2.738, 1 Ru at 2.755, 2 Ru at 2.921, 2 Ru at 3.183", "move_off_the_site_ang": 0.0, "bader_charge_e": 0.32, "segregation_on_the_coarser_mesh_eV": -0.372}}, {"height_ang": -1.73, "segregation_energy_eV": {"r2SCAN": -0.535, "PBEsol": -0.544, "RPBE": -0.501}, "r2SCAN": {"without_the_guest": {"neighbours_ang": "1 Ru at 2.570, 2 Ru at 2.589, 2 Ru at 2.639, 4 Ru at 2.678, 2 Ru at 2.704", "bader_charge_e": 0.0}, "neighbours_ang": "1 Ru at 2.554, 2 Ru at 2.632, 1 Ru at 2.690, 1 Ru at 2.695, 1 Ru at 2.702, 3 Ru at 2.710, 2 Ru at 2.739", "move_off_the_site_ang": 0.04, "bader_charge_e": 0.28, "segregation_on_the_coarser_mesh_eV": -0.544}}, {"height_ang": -3.2, "segregation_energy_eV": {"r2SCAN": -0.081}, "r2SCAN": {"without_the_guest": {"neighbours_ang": "2 Ru at 2.589, 4 Ru at 2.647, 2 Ru at 2.704, 4 Ru at 2.725", "bader_charge_e": 0.01}, "neighbours_ang": "2 Ru at 2.642, 4 Ru at 2.658, 2 Ru at 2.704, 1 Ru at 2.727, 1 Ru at 2.734, 2 Ru at 2.749", "move_off_the_site_ang": 0.05, "bader_charge_e": 0.33, "segregation_on_the_coarser_mesh_eV": -0.111}}, {"height_ang": -8.68, "segregation_energy_eV": {"r2SCAN": 0.019}, "r2SCAN": {"without_the_guest": {"neighbours_ang": "6 Ru at 2.642, 2 Ru at 2.696, 4 Ru at 2.704", "bader_charge_e": 0.0}, "neighbours_ang": "6 Ru at 2.667, 4 Ru at 2.719, 2 Ru at 2.726", "move_off_the_site_ang": 0.0, "bader_charge_e": 0.32, "segregation_on_the_coarser_mesh_eV": 0.02}}, {"height_ang": 10.25, "role": "the reference", "stands_at_eV": 0.0, "r2SCAN": {"without_the_guest": {"neighbours_ang": "6 Ru at 2.642, 6 Ru at 2.705", "bader_charge_e": 0.0}, "neighbours_ang": "4 Ru at 2.664, 2 Ru at 2.669, 4 Ru at 2.725, 2 Ru at 2.728", "move_off_the_site_ang": 0.0, "bader_charge_e": 0.31}}], "relaxation_volume_at_the_reference_from_the_cell's_pressure_r2SCAN_ang3": 0.4, "clean_fault_r2SCAN": {"energy_mJ_per_m2": 1213, "expansion_along_the_normal_ang": 0.19, "volume_for_each_site_ang3": 13.62}, "perfect_crystal_r2SCAN": {"space_group": "P6_3/mmc (194)", "unstrained_cell_to_which_the_indices_refer": {"a_ang": 2.704, "b_ang": 2.704, "c_ang": 4.263, "alpha": 90.0, "beta": 90.0, "gamma": 120.0}, "bulk_modulus_at_fixed_shape_and_sites_GPa": 338}, "structures_r2SCAN": {"about": "The atoms are those nearest the guest, in Å from it, with z along the fault's normal.", "cell_ang": [[5.409, -8.525, 0.0], [5.409, 8.525, 0.0], [0.27, 0.0, 21.272]], "at_a_height_of_-0.83_ang": ["Zn 0.000 0.000 0.000", "Ru 0.278 0.000 2.542", "Ru 1.327 2.162 -0.895", "Ru 1.327 -2.162 -0.895", "Ru -1.335 2.171 -0.900", "Ru -1.335 -2.171 -0.900", "Ru 2.711 0.000 0.021", "Ru -2.723 0.000 0.014", "Ru -1.351 0.000 -2.381", "Ru 1.353 0.000 -2.401", "Ru -1.096 2.152 1.643", "Ru -1.096 -2.152 1.643", "Ru 1.640 2.158 1.669", "Ru 1.640 -2.158 1.669", "Ru -2.431 0.000 2.560", "Ru -0.002 2.126 -3.168", "Ru -0.002 -2.126 -3.168", "Ru 2.973 0.000 2.562", "Ru 0.001 4.278 0.007", "Ru 0.001 -4.278 0.007", "Ru 0.270 2.140 4.016", "Ru 0.270 -2.140 4.016", "Ru -3.790 -2.116 1.666", "Ru -3.790 2.116 1.666", "Ru -4.053 -2.136 -0.888", "Ru -4.053 2.136 -0.888", "Ru 2.704 2.130 -3.159", "Ru 2.704 -2.130 -3.159", "Ru -2.706 -2.130 -3.160", "Ru -2.706 2.130 -3.160"], "at_the_reference": ["Zn 0.000 0.000 0.000", "Ru -1.352 -2.159 0.782", "Ru -1.352 2.159 0.782", "Ru 1.350 -2.159 0.782", "Ru 1.350 2.159 0.782", "Ru 0.000 -2.166 -1.560", "Ru 0.000 2.166 -1.560", "Ru -1.367 0.000 -2.355", "Ru 1.366 0.000 -2.356", "Ru 1.358 0.000 2.365", "Ru 2.727 0.000 0.000", "Ru -1.360 0.000 2.365", "Ru -2.728 0.000 0.000", "Ru 0.000 -2.127 3.124", "Ru 0.000 2.127 3.124", "Ru 2.702 -2.135 -1.558", "Ru 2.702 2.135 -1.558", "Ru -2.703 -2.135 -1.558", "Ru -2.703 2.135 -1.558", "Ru 0.000 4.255 0.006", "Ru 0.000 -4.255 0.006", "Ru -1.352 -2.135 -3.897", "Ru -1.352 2.135 -3.897", "Ru 1.351 -2.135 -3.896", "Ru 1.351 2.135 -3.896", "Ru 4.059 -2.135 0.781", "Ru 4.059 2.135 0.781", "Ru 2.706 -2.134 3.131", "Ru 2.706 2.134 3.131", "Ru -2.706 -2.133 3.131"]}, "run_times": ["r²SCAN relaxation of the perfect crystal, in the DFT code (2 atoms): 19 s on 8 vCPUs (AMD EPYC).", "r²SCAN single points of the perfect crystal, in the DFT code (18 atoms): 277 s on 8 vCPUs (AMD EPYC).", "r²SCAN relaxations and single points along a slip, in the DFT code (18 atoms): 1,127 s on 16 vCPUs (AMD EPYC).", "a search of a guest's sites and forms on the learned potential PET-MAD (144 atoms): 47 s on 16 vCPUs (AMD EPYC).", "r²SCAN runs of the wide cell without a guest, in the DFT code, 2 runs (144 atoms): 177 to 1,258 s each on 16 vCPUs (AMD EPYC).", "r²SCAN relaxation and single point of a guest at one site, in the DFT code, 5 runs (144 atoms): 3,484 to 4,840 s each on 16 vCPUs (AMD EPYC, Intel Xeon).", "PBEsol search for the perfect crystal's volume, in the DFT code (2 atoms): 7 s on 8 vCPUs (AMD EPYC).", "PBEsol single points on r²SCAN's structures, in the DFT code, 3 runs (144 atoms): 703 to 812 s each on 16 vCPUs (AMD EPYC, Intel Xeon).", "RPBE search for the perfect crystal's volume, in the DFT code (2 atoms): 9 s on 8 vCPUs (AMD EPYC).", "RPBE single points on r²SCAN's structures, in the DFT code, 3 runs (144 atoms): 688 to 1,045 s each on 16 vCPUs (AMD EPYC, Intel Xeon)."]}